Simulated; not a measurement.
{"series": "Paramagnetic pairs with N on a site of O in β-Ga₂O₃, at the charge +1", "what_changes": "its partner (a small v is a vacancy)", "about": "These values are gathered from the members' own records, and the series may have further members that aren't given here. A pair of members is compared in the methods that have both. The methods disagree on it if two put it in opposite orders, each by more than any stated margin, and it's otherwise too close to tell if one is within that margin. Signs are counted likewise. A percentage is null where the mean size is within the margin. Agreement between methods doesn't show that they're right.", "quantities": [{"quantity": "the principal hyperfine coupling of ⁶⁹Ga, for the shell and along the axis where it's largest in HSE06, in MHz", "methods_and_checks": ["These are calculated by DFT in VASP, in HSE06, a dielectric-dependent PBE0, r²SCAN and PBEsol, all at HSE06's static structure, with no spin–orbit coupling. Even in the hybrids, a small isotropic part can be off by tens of per cent or more for that reason, as each record's tests on radicals show. Each cell has one k-point. For the same spin density a coupling goes as 1/S. Against measured couplings, HSE06's median error in size was 7% for nuclei other than transition-metal guests' own, which passed our check, and 39% for those, which missed it: d³ and d⁵ ions were too small, and the d⁷ and d⁸ ions of Co, Ni and Cu too large."], "members": [{"member": "Cl_O, S = 1/2", "note": "on site 1 of O's 3 kinds (3 Ga at a mean 1.91 Å in the crystal) and site 3 of O's 3 kinds (3 Ga at a mean 1.87 Å in the crystal)", "HSE06": -130.0, "DD-PBE0": -131.0, "r²SCAN": -136.0, "PBEsol": -119.0}, {"member": "F_O, S = 1/2", "note": "on site 1 of O's 3 kinds (3 Ga at a mean 1.91 Å in the crystal) and site 3 of O's 3 kinds (3 Ga at a mean 1.87 Å in the crystal)", "HSE06": -138.0, "DD-PBE0": -139.0, "r²SCAN": -144.0, "PBEsol": -126.0}, {"member": "Fe_Ga, S = 5/2", "note": "on site 2 of Ga's 2 kinds (6 O at a mean 2.00 Å in the crystal) and site 3 of O's 3 kinds (3 Ga at a mean 1.87 Å in the crystal)", "HSE06": 7.78, "DD-PBE0": 7.61, "r²SCAN": 9.72, "PBEsol": 12.9}, {"member": "Ga_i, S = 1/2", "note": "on site 3 of O's 3 kinds (3 Ga at a mean 1.87 Å in the crystal); never the lowest charge", "HSE06": 1959.0, "DD-PBE0": 1976.0, "r²SCAN": 1860.0, "PBEsol": 1528.0}, {"member": "Ge_Ga, S = 1/2", "note": "on site 1 of Ga's 2 kinds (4 O at a mean 1.84 Å in the crystal) and site 3 of O's 3 kinds (3 Ga at a mean 1.87 Å in the crystal)", "HSE06": -107.0, "DD-PBE0": -107.0, "r²SCAN": -111.0, "PBEsol": -94.8}, {"member": "H_i, S = 1/2", "note": "on site 3 of O's 3 kinds (3 Ga at a mean 1.87 Å in the crystal); never the lowest charge", "HSE06": -143.0, "DD-PBE0": -144.0, "r²SCAN": -150.0, "PBEsol": -132.0}, {"member": "Li_Ga, S = 1", "note": "on site 1 of Ga's 2 kinds (4 O at a mean 1.84 Å in the crystal) and site 1 of O's 3 kinds (3 Ga at a mean 1.91 Å in the crystal)", "HSE06": 74.9, "DD-PBE0": 73.7, "r²SCAN": 88.0, "PBEsol": 101.0}, {"member": "Li_i, S = 1/2", "note": "on site 3 of O's 3 kinds (3 Ga at a mean 1.87 Å in the crystal)", "HSE06": -129.0, "DD-PBE0": -129.0, "r²SCAN": -137.0, "PBEsol": -119.0}, {"member": "N_O, S = 1/2", "note": "on site 3 of O's 3 kinds (3 Ga at a mean 1.87 Å in the crystal) and site 3 of O's 3 kinds (3 Ga at a mean 1.87 Å in the crystal); never the lowest charge", "HSE06": 89.3, "DD-PBE0": 88.4, "r²SCAN": 94.7, "PBEsol": 127.0}, {"member": "Sn_Ga, S = 1/2", "note": "on site 2 of Ga's 2 kinds (6 O at a mean 2.00 Å in the crystal) and site 3 of O's 3 kinds (3 Ga at a mean 1.87 Å in the crystal)", "HSE06": -110.0, "DD-PBE0": -110.0, "r²SCAN": -116.0, "PBEsol": -98.7}], "agreement": {"margin": 1.0, "all methods": {"on_each_member's_sign": {"agree": 10, "disagree": 0}, "on_each_pair's_order": {"agree": 44, "disagree": 0, "too_close_to_tell": 1}}, "DD-PBE0 against HSE06": {"on_each_member's_sign": {"agree": 10, "disagree": 0}, "on_each_pair's_order": {"agree": 44, "disagree": 0, "too_close_to_tell": 1}, "mean_difference": 1.17, "mean_absolute_difference_as_percent_of_the_mean_size": 0.8, "mean_absolute_difference_in_changes_between_members_as_percent_of_their_mean_size": 0.8}, "r²SCAN against HSE06": {"on_each_member's_sign": {"agree": 10, "disagree": 0}, "on_each_pair's_order": {"agree": 44, "disagree": 0, "too_close_to_tell": 1}, "mean_difference": -11.6, "mean_absolute_difference_as_percent_of_the_mean_size": 5.4, "mean_absolute_difference_in_changes_between_members_as_percent_of_their_mean_size": 5.3}, "PBEsol against HSE06": {"on_each_member's_sign": {"agree": 10, "disagree": 0}, "on_each_pair's_order": {"agree": 44, "disagree": 0, "too_close_to_tell": 1}, "mean_difference": -29.5, "mean_absolute_difference_as_percent_of_the_mean_size": 19.6, "mean_absolute_difference_in_changes_between_members_as_percent_of_their_mean_size": 20.0}}}, {"quantity": "the principal hyperfine coupling of ¹⁷O, for the shell and along the axis where it's largest in HSE06, in MHz", "methods_and_checks": ["These are calculated by DFT in VASP, in HSE06, a dielectric-dependent PBE0, r²SCAN and PBEsol, all at HSE06's static structure, with no spin–orbit coupling. Even in the hybrids, a small isotropic part can be off by tens of per cent or more for that reason, as each record's tests on radicals show. Each cell has one k-point. For the same spin density a coupling goes as 1/S. Against measured couplings, HSE06's median error in size was 7% for nuclei other than transition-metal guests' own, which passed our check, and 39% for those, which missed it: d³ and d⁵ ions were too small, and the d⁷ and d⁸ ions of Co, Ni and Cu too large."], "members": [{"member": "Cl_O, S = 1/2", "note": "on site 1 of O's 3 kinds (3 Ga at a mean 1.91 Å in the crystal) and site 3 of O's 3 kinds (3 Ga at a mean 1.87 Å in the crystal)", "HSE06": -41.1, "DD-PBE0": -40.8, "r²SCAN": -47.5, "PBEsol": -48.4}, {"member": "F_O, S = 1/2", "note": "on site 1 of O's 3 kinds (3 Ga at a mean 1.91 Å in the crystal) and site 3 of O's 3 kinds (3 Ga at a mean 1.87 Å in the crystal)", "HSE06": -37.6, "DD-PBE0": -37.4, "r²SCAN": -43.8, "PBEsol": -44.5}, {"member": "Fe_Ga, S = 5/2", "note": "on site 2 of Ga's 2 kinds (6 O at a mean 2.00 Å in the crystal) and site 3 of O's 3 kinds (3 Ga at a mean 1.87 Å in the crystal)", "HSE06": -17.8, "DD-PBE0": -17.9, "r²SCAN": -20.1, "PBEsol": -16.8}, {"member": "Ga_i, S = 1/2", "note": "on site 3 of O's 3 kinds (3 Ga at a mean 1.87 Å in the crystal); never the lowest charge", "HSE06": -116.0, "DD-PBE0": -116.0, "r²SCAN": -113.0, "PBEsol": -98.1}, {"member": "Ge_Ga, S = 1/2", "note": "on site 1 of Ga's 2 kinds (4 O at a mean 1.84 Å in the crystal) and site 3 of O's 3 kinds (3 Ga at a mean 1.87 Å in the crystal)", "HSE06": -44.3, "DD-PBE0": -43.9, "r²SCAN": -51.6, "PBEsol": -52.4}, {"member": "H_i, S = 1/2", "note": "on site 3 of O's 3 kinds (3 Ga at a mean 1.87 Å in the crystal); never the lowest charge", "HSE06": -38.7, "DD-PBE0": -38.5, "r²SCAN": -44.8, "PBEsol": -45.4}, {"member": "Li_Ga, S = 1", "note": "on site 1 of Ga's 2 kinds (4 O at a mean 1.84 Å in the crystal) and site 1 of O's 3 kinds (3 Ga at a mean 1.91 Å in the crystal)", "HSE06": -52.6, "DD-PBE0": -53.0, "r²SCAN": -64.1, "PBEsol": -40.8}, {"member": "Li_i, S = 1/2", "note": "on site 3 of O's 3 kinds (3 Ga at a mean 1.87 Å in the crystal)", "HSE06": -37.4, "DD-PBE0": -37.2, "r²SCAN": -43.4, "PBEsol": -44.2}, {"member": "N_O, S = 1/2", "note": "on site 3 of O's 3 kinds (3 Ga at a mean 1.87 Å in the crystal) and site 3 of O's 3 kinds (3 Ga at a mean 1.87 Å in the crystal); never the lowest charge", "HSE06": -6.89, "DD-PBE0": -6.83, "r²SCAN": -8.77, "PBEsol": -8.23}, {"member": "Sn_Ga, S = 1/2", "note": "on site 2 of Ga's 2 kinds (6 O at a mean 2.00 Å in the crystal) and site 3 of O's 3 kinds (3 Ga at a mean 1.87 Å in the crystal)", "HSE06": -44.2, "DD-PBE0": -43.9, "r²SCAN": -51.2, "PBEsol": -52.1}], "agreement": {"margin": 1.0, "all methods": {"on_each_member's_sign": {"agree": 10, "disagree": 0}, "on_each_pair's_order": {"agree": 36, "disagree": 6, "too_close_to_tell": 3}}, "DD-PBE0 against HSE06": {"on_each_member's_sign": {"agree": 10, "disagree": 0}, "on_each_pair's_order": {"agree": 43, "disagree": 0, "too_close_to_tell": 2}, "mean_difference": 0.116, "mean_absolute_difference_as_percent_of_the_mean_size": 0.5, "mean_absolute_difference_in_changes_between_members_as_percent_of_their_mean_size": 0.9}, "r²SCAN against HSE06": {"on_each_member's_sign": {"agree": 10, "disagree": 0}, "on_each_pair's_order": {"agree": 42, "disagree": 0, "too_close_to_tell": 3}, "mean_difference": -5.17, "mean_absolute_difference_as_percent_of_the_mean_size": 13.2, "mean_absolute_difference_in_changes_between_members_as_percent_of_their_mean_size": 15.1}, "PBEsol against HSE06": {"on_each_member's_sign": {"agree": 10, "disagree": 0}, "on_each_pair's_order": {"agree": 36, "disagree": 6, "too_close_to_tell": 3}, "mean_difference": -1.43, "mean_absolute_difference_as_percent_of_the_mean_size": 17.3, "mean_absolute_difference_in_changes_between_members_as_percent_of_their_mean_size": 33.5}}}]}